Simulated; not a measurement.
{"formula": "YAuP2", "space_group": "P4/nmm", "property": "orbital make-up of the electronic states", "method": {"name": "r²SCAN, with Löwdin's projections of the states", "program": "our DFT code", "known_error": "In our tests on 61 crystals, our DFT code and VASP agreed within 0.05 eV on a centre and 1 point on a share nine times in ten, but another choice of orbitals often changes a share by 10 to 60% of itself, and typically moves a centre by 0.1 eV, or by 0.3 for an early metal's d and 0.7 for a metal's p."}, "notes": ["Our DFT code projects the states on free atoms' orbitals, made orthogonal by Löwdin's method, and our own script averages over energy, so counts and shares are approximate.", "A shell's centre is the mean energy of the middle 80% of its filled states, over all its element's atoms, and its marks are the means around their 10% and 90% points. Its count includes its share of the bonds, so a formally empty shell has one too.", "Energies are from the Fermi level, and states are counted down to −12 eV, or −17 for Y 4d and P 3p. A shell may have gaps between its marks, so its centre is a mean and needn't be a level. Weight in a distant band can pull a mark far out, and the centre too.", "Densities of states are of both spins, and are converged to about 5%, except beside narrow peaks and in dips. Those at the Fermi level are averaged over about 0.1 eV, so beside a steep edge they take in its tail.", "The rest of the states lies in shells that aren't named, such as most elements' outer s, or in no orbital, as between the atoms. Most metals' empty p shells aren't projected on, so their neighbours' counts and shares take in part of that weight.", "The d shell of Y is wide enough to take in part of the neighbours' states, so its weight in the filled states and at the Fermi level can be too high.", "These states are calculated without spin–orbit coupling, which would split Au 5d."], "values": {"filled_shells": {"Y 4d": {"electrons_per_atom": 2.1, "centre_eV": null, "lower_mark_eV": null, "upper_mark_eV": -0.6}, "Au 5d": {"electrons_per_atom": 9.7, "centre_eV": -4.61, "lower_mark_eV": -6.5, "upper_mark_eV": -2.0}, "P 3p": {"electrons_per_atom": 3.7, "centre_eV": -2.92, "lower_mark_eV": -6.3, "upper_mark_eV": -0.6}}, "states_at_the_fermi_level_per_eV_per_atom": 0.21, "mean_states_per_eV_per_atom_in_ranges_from_the_fermi_level": {"−1.5 to 0 eV": 0.6, "−0.3 to 0 eV": 0.36, "0 to 0.3 eV": 0.19, "0 to 1.5 eV": 0.14}, "shares_at_the_fermi_level_percent": {"P 3p": 67, "Y 4d": 15, "Au 5d": 8, "the rest": 10}, "states_at_the_fermi_level_per_eV_per_atom_of_its_element": {"Y 4d": 0.13, "Au 5d": 0.071, "P 3p": 0.29}}, "structure": {"origin_choice": 2, "cell": {"a": 3.859, "c": 10.119}, "sites": [["Y", "2c", 0.25, 0.25, 0.2772], ["Au", "2a", 0.75, 0.25, 0], ["P", "2b", 0.75, 0.25, 0.5], ["P", "2c", 0.25, 0.25, 0.8134]], "relaxed_in": "r²SCAN", "starting_structure": "a guess, made by putting other elements into another crystal's structure, and relaxing or resizing it with learned potentials"}, "ground_state": {"method": "r²SCAN", "program": "our DFT code", "energy_above_hull_meV_per_atom": 242, "magnetic_order": "none"}, "notes_on_the_results": {"notes": ["Part of Y 4d lies far down, among the s bands, which pull its lower mark down to −9.8 eV, and can pull its centre too, which comes out at −3.17 eV, so neither is given as a value.", "Within 1.5 eV of the Fermi level the density of states, per eV and atom and averaged over about 0.1 eV, is highest (0.97) at −0.65 eV. It stays above half of that from −0.97 to −0.23 eV. Within 1.5 eV of the Fermi level it is lowest (0.11) at +0.65 eV."]}, "run_times": {"this_property": ["Our DFT code, r²SCAN single point with density of states (8 atoms, 324 k-points, 2,023-point k-mesh for the density of states): 18 s on 16 vCPUs (Intel Xeon)."]}}